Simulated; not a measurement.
{"series": "Tensile strength of grain boundaries of NiAl (CsCl type) with B as an interstitial", "what_changes": "the boundary, and with it the coverage", "about": "These values are gathered from the members' own records, and the series may have further members that aren't given here. A pair of members is compared in the methods that have both. The methods disagree on it if two put it in opposite orders, each by more than any stated margin, and it's otherwise too close to tell if one is within that margin. Signs are counted likewise. A percentage is null where the mean size is within the margin. Agreement between methods doesn't show that they're right.", "quantities": [{"quantity": "the ideal tensile strength, in GPa", "methods_and_checks": ["Plane-wave PAW DFT in VASP 6.6.1 (our patched build, which its runs name), at 0 K, without vibrations or spin–orbit coupling. A periodic bicrystal is stretched along its boundaries' normal, with its width held at the bulk's and no shear strain, and its atoms are relaxed at each step. The strength is the highest normal stress on that path. r²SCAN, PBEsol and RPBE each have a path of their own, on their own lattice and with their own random shaking. The cell is too small for a crack or a dislocation to start locally, so this is an ideal strength, far above a real one. In our tests, other shaking and a finer k-mesh changed 15 strengths of six boundaries by a median 2%, but one by over 10% (Cu with Bi), and moved Cu's stresses before the peak by up to 9% of its strength, and Al's by about 5%. Merely rerunning an Ir boundary that rearranges changed its strength by up to 12%. Doubling the cell's narrow side lowered the strength of Mo's Σ5 (310) by 11%, and made the Σ3 (111) of Mo and W give way sooner too, but didn't change that of NiAl's Σ5 (310). A second code, our DFT code, with the unstretched cell's height and shear relaxed, gave seven r²SCAN strengths from 5% lower to 0.5% higher. Guests' effects on this strength in compounds have no lab check."], "members": [{"member": "Σ5 (210)[001] symmetric tilt boundary, at 2.7 atoms per nm²", "r²SCAN": 19.0, "PBEsol": 20.2, "RPBE": 16.4}, {"member": "Σ5 (310)[001] symmetric tilt boundary, at 1.9 atoms per nm²", "r²SCAN": 23.4, "PBEsol": 21.9, "RPBE": 19.3}, {"member": "Σ9 (221)[1-10] symmetric tilt boundary, at 4.1 atoms per nm²", "note": "Of its clean, unstrained form in our DFT code: few or none of the search's random starts led straight to this form, so a lower one may well exist. In r²SCAN, PBEsol and RPBE, the boundary with B gave way in part before its highest stress, so that is a rearranged structure's, and may depend much on the steps and the shaking.", "r²SCAN": 18.6, "PBEsol": 19.4, "RPBE": 16.2}], "agreement": {"margin": 1.2, "all methods": {"on_each_member's_sign": {"agree": 3, "disagree": 0}, "on_each_pair's_order": {"agree": 2, "disagree": 0, "too_close_to_tell": 1}}, "PBEsol against r²SCAN": {"on_each_member's_sign": {"agree": 3, "disagree": 0}, "on_each_pair's_order": {"agree": 2, "disagree": 0, "too_close_to_tell": 1}, "mean_difference": 0.167, "mean_absolute_difference_as_percent_of_the_mean_size": 5.7, "mean_absolute_difference_in_changes_between_members_as_percent_of_their_mean_size": 56.3}, "RPBE against r²SCAN": {"on_each_member's_sign": {"agree": 3, "disagree": 0}, "on_each_pair's_order": {"agree": 2, "disagree": 0, "too_close_to_tell": 1}, "mean_difference": -3.03, "mean_absolute_difference_as_percent_of_the_mean_size": 14.9, "mean_absolute_difference_in_changes_between_members_as_percent_of_their_mean_size": 35.4}}}, {"quantity": "its change from that of the clean boundary, in per cent", "methods_and_checks": ["Plane-wave PAW DFT in VASP 6.6.1 (our patched build, which its runs name), at 0 K, without vibrations or spin–orbit coupling. A periodic bicrystal is stretched along its boundaries' normal, with its width held at the bulk's and no shear strain, and its atoms are relaxed at each step. The strength is the highest normal stress on that path. r²SCAN, PBEsol and RPBE each have a path of their own, on their own lattice and with their own random shaking. The cell is too small for a crack or a dislocation to start locally, so this is an ideal strength, far above a real one. In our tests, other shaking and a finer k-mesh changed 15 strengths of six boundaries by a median 2%, but one by over 10% (Cu with Bi), and moved Cu's stresses before the peak by up to 9% of its strength, and Al's by about 5%. Merely rerunning an Ir boundary that rearranges changed its strength by up to 12%. Doubling the cell's narrow side lowered the strength of Mo's Σ5 (310) by 11%, and made the Σ3 (111) of Mo and W give way sooner too, but didn't change that of NiAl's Σ5 (310). A second code, our DFT code, with the unstretched cell's height and shear relaxed, gave seven r²SCAN strengths from 5% lower to 0.5% higher. Guests' effects on this strength in compounds have no lab check."], "members": [{"member": "Σ5 (210)[001] symmetric tilt boundary, at 2.7 atoms per nm²", "r²SCAN": 1.0, "PBEsol": 0.0, "RPBE": 0.5}, {"member": "Σ5 (310)[001] symmetric tilt boundary, at 1.9 atoms per nm²", "r²SCAN": 10.4, "PBEsol": 3.6, "RPBE": 10.0}, {"member": "Σ9 (221)[1-10] symmetric tilt boundary, at 4.1 atoms per nm²", "note": "Of its clean, unstrained form in our DFT code: few or none of the search's random starts led straight to this form, so a lower one may well exist. In r²SCAN, PBEsol and RPBE, the boundary with B gave way in part before its highest stress, so that is a rearranged structure's, and may depend much on the steps and the shaking.", "r²SCAN": -17.6, "PBEsol": -12.9, "RPBE": -12.4}], "agreement": {"margin": 10.0, "all methods": {"on_each_member's_sign": {"agree": 1, "disagree": 0, "too_close_to_tell": 2}, "on_each_pair's_order": {"agree": 2, "disagree": 0, "too_close_to_tell": 1}}, "PBEsol against r²SCAN": {"on_each_member's_sign": {"agree": 1, "disagree": 0, "too_close_to_tell": 2}, "on_each_pair's_order": {"agree": 2, "disagree": 0, "too_close_to_tell": 1}, "mean_difference": -1.03, "mean_absolute_difference_as_percent_of_the_mean_size": null, "mean_absolute_difference_in_changes_between_members_as_percent_of_their_mean_size": 41.1}, "RPBE against r²SCAN": {"on_each_member's_sign": {"agree": 1, "disagree": 0, "too_close_to_tell": 2}, "on_each_pair's_order": {"agree": 2, "disagree": 0, "too_close_to_tell": 1}, "mean_difference": 1.43, "mean_absolute_difference_as_percent_of_the_mean_size": null, "mean_absolute_difference_in_changes_between_members_as_percent_of_their_mean_size": 20.4}}}]}